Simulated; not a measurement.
{"property": "local vibrational modes of a defect", "host": "wurtzite GaN", "formula": "GaN", "defect": "S on a site of N paired with Sc on a site of Ga", "symbol": "S_N–Sc_Ga", "charge": "+1", "space_group_of_the_host": "P6_3mc", "series": ["Local modes of S on a site of N paired with another defect, in wurtzite GaN", "Local modes of S_N–Sc_Ga in wurtzite GaN, by charge", "Local modes of S_N–Sc_Ga(+1) across hosts"], "method": "Every value is calculated by DFT, and not measured, in the plane-wave PAW program VASP 6.6.1, and is in the meta-GGA r²SCAN unless it's under another method's name. The cell has 72 sites, on the lattice of r²SCAN in our DFT code, with one mean-value k-point, a cutoff of 500 eV and the PAW files Ga_d_GW, N_GW_new, S_GW and Sc_sv_GW. Its charge has a uniform background, and its forces no correction for that. Each run began with a rough one in PBEsol, from neutral atoms, whose mismatch in charge can set off a BRMIX warning there. The form and spin that it starts from were the lowest at this charge in HSE06, in a search of many sites, shapes and spins in our DFT code, on an earlier build, in which this charge is stable for some Fermi levels. That leaves out states whose carrier spreads into the host's bands. Such a search misses a lower form in about 4% of cases. r²SCAN relaxed that start, and moved the light atom (S#1) by ±0.02 Å along three axes. The other force constants began as the perfect supercell's in r²SCAN, with guessed springs for new bonds. Those that a local mode needs were then calculated, by further moves along it, until at least 95% of it lay along calculated moves. That analysis is by our own code. To compare methods, the screened hybrid HSE06 and the GGAs PBEsol and RPBE were each set to relax the defect in that cell, and to move it there along the highest of those modes, up to three (only the highest of a degenerate set), allowing for a small change in their shape. All keep that one lattice. Each method's own would change its values. There is no dispersion term, spin–orbit coupling, temperature or zero-point expansion of the lattice.", "lab_check": "For modes of heavier atoms, r²SCAN passed a check against 45 measured lines in semiconductors, with none in an oxide. It found no mode for one. Its harmonic values of the rest were 2.0% off on average and 9% at worst, and its changes between defects in one host were 8% off, with the right sign in 269 of the 270 that were over 3%. HSE06 was about 2% off, and PBEsol and RPBE 3 to 4% too low. Over both H and heavier atoms, 45 isotope shifts were 4.6% off. Most of the measured lines were read in abstracts, reviews and tables, and no mode in a gap of the host's bands was among them.", "known_error": "In 95 defects in oxides, nitrides and other crystals with wide gaps, a cell of about twice this size changed local modes by 0.5% on average and 2.6% at most, but for one that relaxed otherwise. A 2×2×2 k-mesh changed those of about 120 defects by 0.2% on average and 3% at most. Harder PAW files at 950 eV changed 115 defects' modes by 0.5% on average and 7% at most. Moving every atom changed three defects' by at most 0.2%. A mode near a band's edge can count as local in one cell and not in another, and one can be missed if it's weakly localised, above all in a gap, or if it lies mostly on a displaced neighbour. Under 1,000 cm⁻¹ HSE06's values, which come from its forces, are now and then rough. ", "definitions": "A local mode here lies outside the perfect crystal's phonon bands (over 1% above their top, or in a gap and 2.5% clear of them), and has at least 30% of its kinetic energy on the light atoms and their neighbours. The defect's other atoms may have modes of their own, which are given apart, and only where they were calculated and lie over 2% above the bands. The point group is that of the atoms within about 3 Å of the defect, to 0.05 Å. Modes that it makes degenerate are given as one, at their mean, since the cell's shape and its k-points can split them, and can lower the point group too. Wavenumbers are harmonic unless they're called anharmonic, and are for each element's commonest isotope. Whether a mode shows in infrared absorption or Raman scattering isn't calculated. A light atom's force constants and own wavenumbers are with every other atom held, along its three principal axes, and aren't lines of a spectrum. Its quartiles are those of the wavenumbers among which its kinetic energy along that axis is shared once all atoms move. Inside the host's bands these are rough, since they rest mostly on the perfect crystal's force constants, and are no sharp lines. A small v is a vacancy.", "structure_in_r²SCAN": {"shape": "One S lies on a 4-fold site of N, with 3 Ga at 2.24 to 2.25 Å and 1 Sc at 2.47 Å. One Sc lies 0.63 Å from a 4-fold site of Ga, with 4 N at 2.02 to 2.48 Å and 1 S at 2.47 Å. Those two atoms are 2.47 Å apart.", "point_group": "C3v", "atoms_Å": {"S#1": "0.000 0.000 0.000", "Ga#2": "1.805 1.030 0.848", "Ga#3": "-0.004 -2.080 0.846", "Ga#4": "-1.804 1.038 0.847", "Sc#5": "-0.005 0.005 -2.469"}, "largest_force_left_eV/Å": 0.005}, "electrons_in_r²SCAN": {"net_spin_μB": 0, "least_gap_within_one_spin_at_the_k_point_eV": 3.63, "energies_of_other_net_spins_above_it_unrelaxed_eV": {"2 μB": 3.58}}, "top_of_the_host's_phonon_bands_in_r²SCAN": "742 cm⁻¹, from the force constants of a perfect cell of 156 sites. Those lack the long-range field of the longest longitudinal optical waves, which may lie higher, or in a gap. Without that field a gap among the optical bands can also close, and a mode in it then isn't listed.", "local_modes": [{"r²SCAN_wavenumber_cm⁻¹": 397, "degeneracy": 2, "split_in_this_cell_into_cm⁻¹": [398, 396], "lies": "in the gap between the host's phonon bands, from 342 to 538 cm⁻¹", "shares_of_its_kinetic_energy": {"S#1": 0.75, "Ga#3": 0.08, "Ga#2": 0.07, "Ga#4": 0.07}, "isotopes_in_r²SCAN": [{"change": "³⁴S in place of ³²S at S#1", "wavenumber_cm⁻¹": 388, "shift_cm⁻¹": -8.8}], "by_method_cm⁻¹": {"r²SCAN": 398, "HSE06": 396, "PBEsol": 383, "RPBE": 392}, "methods'_range_as_%_of_their_mean": 3.8}, {"r²SCAN_wavenumber_cm⁻¹": 391, "degeneracy": 1, "lies": "in the gap between the host's phonon bands, from 342 to 538 cm⁻¹", "motion": "It mainly stretches Sc#5–S#1.", "shares_of_its_kinetic_energy": {"S#1": 0.69, "Sc#5": 0.17, "Ga#4": 0.04, "Ga#2": 0.03, "Ga#3": 0.02}, "moves_for_a_longest_of_1": {"S#1": "-0.05 0.06 1.00", "Ga#2": "-0.08 -0.05 -0.09", "Ga#3": "0.00 0.08 -0.08", "Ga#4": "0.11 -0.06 -0.10", "Sc#5": "0.01 0.00 -0.42"}, "changes_of_bonds_with_those_moves": {"S#1–Ga#2": -0.49, "S#1–Ga#3": -0.43, "S#1–Ga#4": -0.6, "S#1–Sc#5": 1.41}, "direction_of_S#1's_move": "4° from the c axis", "isotopes_in_r²SCAN": [{"change": "³⁴S in place of ³²S at S#1", "wavenumber_cm⁻¹": 383, "shift_cm⁻¹": -7.9}], "by_method_cm⁻¹": {"r²SCAN": 391, "HSE06": 389, "PBEsol": 377, "RPBE": 389}, "methods'_range_as_%_of_their_mean": 3.7}], "light_atoms_in_r²SCAN": [{"atom": "S#1", "neighbours_Å": {"Ga#2": 2.245, "Ga#3": 2.246, "Ga#4": 2.247, "Sc#5": 2.469}, "principal_axes": [{"axis": "-0.44 -0.90 0.02", "force_constant_eV/Å²": 15.9, "own_wavenumber_cm⁻¹": 368, "quartiles_cm⁻¹": [400, 400, 400]}, {"axis": "-0.90 0.43 -0.05", "force_constant_eV/Å²": 15.7, "own_wavenumber_cm⁻¹": 366, "quartiles_cm⁻¹": [400, 400, 400]}, {"axis": "-0.03 0.04 1.00", "force_constant_eV/Å²": 14.9, "own_wavenumber_cm⁻¹": 356, "quartiles_cm⁻¹": [300, 390, 390]}]}], "bonds_by_method_Å": {"mean from S#1 to Ga#2, Ga#3 and Ga#4": {"r²SCAN": 2.246, "HSE06": 2.248, "PBEsol": 2.25, "RPBE": 2.249}}, "host_crystal": {"primitive_cell_Å": ["3.1839 0.0000 0.0000", "-1.5920 2.7574 0.0000", "0.0000 0.0000 5.1846"], "supercell_matrices": {"72 sites": [[-2, 1, 1], [2, -1, 1], [3, 3, 1]]}}, "run_times": ["r²SCAN relaxation, force constants and local modes, in VASP, in the small cell (72 atoms): 3,938 s on 16 vCPUs (AMD EPYC).", "HSE06 relaxation and displacements, in VASP, in the small cell (72 atoms): 3,177 s on 32 vCPUs (AMD EPYC).", "PBEsol relaxation and displacements, in VASP, in the small cell (72 atoms): 441 s on 16 vCPUs (AMD EPYC).", "RPBE relaxation and displacements, in VASP, in the small cell (72 atoms): 482 s on 16 vCPUs (Intel Xeon).", "r²SCAN single point at another spin, in VASP, in the small cell (72 atoms): 230 s on 16 vCPUs (Intel Xeon)."]}